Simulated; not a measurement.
{"property": "segregation of a dopant, solute or vacancy to a planar fault", "host": "Al", "host_structure": "fcc", "fault": "top of the slip by 1/6[1 1 -2] on (1 1 1)", "guest": "Rh on a site of Al", "series": ["Guests on sites of Al at the top of the slip by 1/6[1 1 -2] on (1 1 1) in fcc Al"], "definition": "A segregation energy is that of the cell with the guest at a site, less that with it at the reference, 10.4 Å from the fault's middle. A negative one means that the fault binds the guest. The crystal has slipped by 0.62 of the vector, where its energy is highest, so a negative one lowers the barrier to slip.", "method": "r²SCAN, with plane waves and PAW, in a fixed periodic cell of 120 sites, in which the faults lie 23 Å apart and the guest 9.8 Å from its images. The learned potential PET-MAD, which knows no charge, relaxed 15 starts, with the guest or its neighbours pushed off each site. r²SCAN relaxed every atom, from each ideal site, keeping each start's symmetry, with each atomic plane's centre held sideways. The plane waves faded out smoothly about a cutoff of 450 eV, with Gaussian smearing of 0.2 eV, and energies are taken to zero width. It was relaxed on 4×4×2 k-points, and its energy is on 10×10×3. The DFT code's search for lower electronic states ran on each final structure, on the coarser mesh, and included magnetic ones. PBEsol and RPBE repeated the main sites as single points on r²SCAN's structures, at 360 and 360 eV. The structures were scaled by 1.005 for PBEsol and 1.018 for RPBE, which brings the pure host to that functional's own volume. There is no spin–orbit coupling, and no vibration or temperature. Neighbours are listed out to 3.45 Å, or to 1.22 times the nearest one's distance if that is more.", "known_errors": "These segregation energies haven't been checked against measurements. Wider or longer cells, or denser k-meshes, moved the energies of ten substitutional solutes in nonmagnetic elemental metals by 0.005 eV (5%) on average, and at most by 0.02. Larger cells weren't tried in compounds. A search with three times the starts and no symmetry changed one of 13 cases drawn at random, none of them an interstitial, by over 0.01 eV. That was Ni in TiN, by 0.06, which can leave its site in several directions. A metal's expansion is an estimate, corrected by the finer mesh's stress and a guessed stiffness, and can differ by 0.05 Å from its relaxed structure's.", "segregation_energy_on_the_site_nearest_the_fault's_middle_eV": {"r2SCAN": 0.039, "PBEsol": 0.059, "RPBE": 0.06}, "agreement": "The methods agree on the sign. They span 0.021, or 40% of their mean size.", "lowest_site_near_the_fault": {"height_ang": -5.82, "segregation_energy_eV": {"r2SCAN": -0.051, "PBEsol": -0.049, "RPBE": -0.047}}, "sites": [{"height_ang": -1.19, "segregation_energy_eV": {"r2SCAN": 0.039, "PBEsol": 0.059, "RPBE": 0.06}, "r2SCAN": {"without_the_guest": {"neighbours_ang": "2 Al at 2.783, 6 Al at 2.825, 3 Al at 2.832, 1 Al at 3.283"}, "neighbours_ang": "2 Al at 2.638, 1 Al at 2.647, 2 Al at 2.716, 2 Al at 2.750, 2 Al at 2.776, 2 Al at 2.802", "move_off_the_site_ang": 0.19, "segregation_on_the_coarser_mesh_eV": 0.032}}, {"height_ang": -3.51, "segregation_energy_eV": {"r2SCAN": 0.075, "PBEsol": 0.086, "RPBE": 0.084}, "r2SCAN": {"without_the_guest": {"neighbours_ang": "9 Al at 2.824, 3 Al at 2.832"}, "neighbours_ang": "2 Al at 2.721, 1 Al at 2.734, 2 Al at 2.741, 2 Al at 2.762, 3 Al at 2.789, 2 Al at 2.804", "move_off_the_site_ang": 0.05, "segregation_on_the_coarser_mesh_eV": 0.07}}, {"height_ang": -5.82, "segregation_energy_eV": {"r2SCAN": -0.051, "PBEsol": -0.049, "RPBE": -0.047}, "r2SCAN": {"without_the_guest": {"neighbours_ang": "12 Al at 2.825"}, "neighbours_ang": "2 Al at 2.744, 1 Al at 2.747, 3 Al at 2.759, 1 Al at 2.763, 5 Al at 2.769", "move_off_the_site_ang": 0.02, "segregation_on_the_coarser_mesh_eV": -0.068}}, {"height_ang": -8.12, "segregation_energy_eV": {"r2SCAN": -0.014}, "r2SCAN": {"without_the_guest": {"neighbours_ang": "12 Al at 2.826"}, "neighbours_ang": "4 Al at 2.757, 8 Al at 2.763", "move_off_the_site_ang": 0.0, "segregation_on_the_coarser_mesh_eV": -0.015}}, {"height_ang": -10.43, "role": "the reference", "stands_at_eV": 0.0, "r2SCAN": {"without_the_guest": {"neighbours_ang": "12 Al at 2.826"}, "neighbours_ang": "3 Al at 2.753, 9 Al at 2.764", "move_off_the_site_ang": 0.01}}], "change_in_the_fault's_energy_for_each_percent_of_those_sites_mJ_per_m2": {"about": "It's an estimate for dilute guests spread at random, with no segregation. One part sums the energies on the 6 atomic planes of Al nearest the fault, and is uncertain by about 1.9, from the reference alone. The other is from the fault's own stress, as each per cent changes the lattice by −0.14%, taken as alike along all axes.", "r2SCAN": 3.0, "its_parts": {"from_the_sites": 2.9, "from_the_lattice": 0.1}}, "relaxation_volume_at_the_reference_from_the_cell's_pressure_r2SCAN_ang3": -6.7, "clean_fault_r2SCAN": {"energy_mJ_per_m2": 218, "expansion_along_the_normal_ang": 0.09, "volume_for_each_site_ang3": 16.02}, "perfect_crystal_r2SCAN": {"space_group": "Fm-3m (225)", "unstrained_cell_to_which_the_indices_refer": {"a_ang": 3.995, "b_ang": 3.995, "c_ang": 3.995, "alpha": 90.0, "beta": 90.0, "gamma": 90.0}, "bulk_modulus_at_fixed_shape_and_sites_GPa": 92}, "structures_r2SCAN": {"about": "The atoms are those nearest the guest, in Å from it, with z along the fault's normal.", "cell_ang": [[8.475, -4.893, 0.0], [0.0, 9.786, 0.0], [-0.537, 1.321, 23.177]], "at_a_height_of_-1.19_ang": ["Rh 0.000 0.000 0.000", "Al 1.373 -0.812 -2.100", "Al -0.017 1.594 -2.101", "Al -1.410 -0.814 -2.087", "Al 1.346 2.349 0.212", "Al 2.709 -0.009 0.213", "Al -2.742 0.004 0.214", "Al -1.367 -2.378 0.213", "Al -0.540 1.258 2.415", "Al 0.821 -1.097 2.416", "Al 1.362 -2.445 0.131", "Al -1.436 2.402 0.130", "Al -2.005 -1.158 2.606", "Al 2.308 1.331 2.611", "Al 2.845 1.642 -2.112", "Al -0.028 -3.322 -2.139", "Al -2.890 1.637 -2.140", "Al -0.565 -3.587 2.561", "Al -3.390 1.304 2.560", "Al 0.864 3.750 2.551", "Al 3.679 -1.127 2.551", "Al 1.395 0.806 -4.401", "Al -1.432 0.803 -4.402", "Al -0.021 -1.641 -4.402", "Al 4.182 -0.806 -2.099", "Al -2.819 -3.251 -2.092", "Al -1.439 4.043 -2.119", "Al 2.782 -3.269 -2.118", "Al -0.550 -0.318 4.818", "Al 4.218 2.435 0.223"], "at_the_reference": ["Rh 0.000 0.000 0.000", "Al 1.384 0.798 2.242", "Al 0.001 -1.596 2.244", "Al -1.381 0.799 2.243", "Al -1.381 -0.795 -2.256", "Al 1.382 -0.796 -2.256", "Al -1.382 -2.393 -0.006", "Al 1.384 -2.393 -0.006", "Al 0.001 1.596 -2.257", "Al -2.765 0.001 -0.006", "Al -1.381 2.396 -0.007", "Al 1.384 2.395 -0.007", "Al 2.766 0.001 -0.007", "Al -2.854 -1.647 2.296", "Al 2.855 -1.647 2.297", "Al 0.001 3.297 2.296", "Al 0.001 -3.294 -2.311", "Al 2.854 1.648 -2.311", "Al -2.852 1.649 -2.312", "Al -1.408 -0.813 4.568", "Al 0.001 1.628 4.569", "Al 1.410 -0.814 4.568", "Al 1.411 -4.047 2.282", "Al -4.210 0.803 2.282", "Al 2.802 3.247 2.281", "Al -2.801 3.246 2.282", "Al 1.409 0.814 -4.579", "Al 0.001 -1.625 -4.580", "Al -1.408 0.815 -4.579", "Al -2.801 -3.245 -2.295"]}, "run_times": ["r²SCAN relaxation of the perfect crystal, in the DFT code (1 atoms): 9 s on 8 vCPUs (AMD EPYC).", "r²SCAN single points of the perfect crystal, in the DFT code (10 atoms): 59 s on 8 vCPUs (AMD EPYC).", "r²SCAN relaxations and single points along a slip, in the DFT code, 2 runs (10 atoms): 62 to 598 s each on 16 vCPUs (AMD EPYC).", "a search of a guest's sites and forms on the learned potential PET-MAD (120 atoms): 46 s on 16 vCPUs (Intel Xeon).", "r²SCAN runs of the wide cell without a guest, in the DFT code, 2 runs (120 atoms): 200 to 315 s each on 16 vCPUs (AMD EPYC, AMD EPYC 9755).", "r²SCAN relaxation and single point of a guest at one site, in the DFT code, 5 runs (120 atoms): 35 to 39 s each on one H100.", "PBEsol search for the perfect crystal's volume, in the DFT code (1 atoms): 4 s on 8 vCPUs (AMD EPYC).", "PBEsol single points on r²SCAN's structures, in the DFT code, 4 runs (120 atoms): 410 to 718 s each on 16 vCPUs (AMD EPYC 9755, Intel Xeon, Intel Xeon 6975P-C).", "RPBE search for the perfect crystal's volume, in the DFT code (1 atoms): 5 s on 8 vCPUs (AMD EPYC).", "RPBE single points on r²SCAN's structures, in the DFT code, 4 runs (120 atoms): 520 to 859 s each on 16 vCPUs (AMD EPYC 9755, Intel Xeon, Intel Xeon 6975P-C)."]}